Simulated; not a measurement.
{"formula": "Fr2RbPbF6", "space_group": "Fm-3m", "property": "Bader charges", "method": {"name": "r²SCAN, with Bader's analysis of the density", "program": "our DFT code", "known_error": "In our tests on over 100 crystals, our DFT code's and VASP's mean charges of an element differed by 0.01 e in the median, and by about 0.3 e at most, in perchlorates, where our DFT code's match a calculation with all the electrons."}, "notes": ["A Bader charge is not an oxidation state: in a salt it's usually smaller, and in an alloy it also counts how the atoms share the space.", "Our own script averages the atoms' charges, and gives any maximum of the density on a bond between two like atoms of a non-metal or metalloid to those atoms.", "The values leave out spin–orbit coupling.", "The remaining notes are on the crystal's structure and ground state.", "Nearly all the compounds of Fr from which the hull is built are copies of like elements' compounds, so a missing competing phase is likelier than usual.", "r²SCAN can choose the wrong magnetic order, or give one to a crystal that really has none."], "caution": "The crystal's structure or ground state is in some doubt; see the notes after the results.", "values": {"mean_charges_e": {"Fr": 0.94, "Rb": 0.9, "Pb": 1.95, "F": -0.79}, "mean_basin_volumes_Å3": {"Fr": 43.0, "Rb": 24.0, "Pb": 16.6, "F": 18.1}}, "structure": {"cell": {"a": 9.797}, "sites": [["Fr", "8c", 0.25, 0.25, 0.25], ["Rb", "4a", 0, 0, 0], ["Pb", "4b", 0.5, 0.5, 0.5], ["F", "24e", 0.2718, 0, 0]], "relaxed_in": "r²SCAN", "starting_structure": "a guess, made by putting other elements into another crystal's structure, with its cell estimated from like compounds, by learned potentials and a fit to DFT's volumes"}, "ground_state": {"method": "r²SCAN", "program": "our DFT code", "energy_above_hull_meV_per_atom": 30, "magnetic_order": "antiferromagnetic", "kind_of_order_is_decided_in_this_method": false}, "notes_on_the_results": {"notes": ["The remaining notes are on the crystal's structure and ground state.", "The magnetic order is undecided, since the lowest states are too close to rank with confidence.", "The gap depends on the order: in r²SCAN and on the same k-points, another state, with a net moment of 1.0 μB per formula unit, has a gap that is 0.35 eV narrower.", "Where a spin is spread over several atoms, as here, the gap in r²SCAN was typically about half of HSE06's in our tests.", "By the formula's charges, its Pb has a partly filled s shell, so in the real crystal those ions may split into two valences, and have no moments. In our tests the lowest forms of BaBiO₃, SrBiO₃ and BiO₂ had two Bi sites and no moments."]}, "run_times": {"this_property": ["Our DFT code, r²SCAN single point with Bader charges (20 atoms, 108 k-points, spin-polarised): 31 s on 16 vCPUs (Intel Xeon)."]}}